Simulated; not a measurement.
{"formula": "Ti3VIr2", "space_group": "P-3m1", "property": "orbital make-up of the electronic states", "method": {"name": "r²SCAN, with Löwdin's projections of the states", "program": "our DFT code", "known_error": "In our tests on 61 crystals, our DFT code and VASP agreed within 0.05 eV on a centre and 1 point on a share nine times in ten, but another choice of orbitals often changes a share by 10 to 60% of itself, and typically moves a centre by 0.1 eV, or by 0.3 for an early metal's d and 0.7 for a metal's p."}, "notes": ["Our DFT code projects the states on free atoms' orbitals, made orthogonal by Löwdin's method, and our own script averages over energy, so counts and shares are approximate.", "A shell's centre is the mean energy of the middle 80% of its filled states, over all its element's atoms, and its marks are the means around their 10% and 90% points. Its count includes its share of the bonds, so a formally empty shell has one too.", "Energies are from the Fermi level, and states are counted down to −12 eV, or −17 for Ti 3d and V 3d. A shell may have gaps between its marks, so its centre is a mean and needn't be a level. Weight in a distant band can pull a mark far out, and the centre too.", "Densities of states are of both spins, and are converged to about 5%, except beside narrow peaks and in dips. Those at the Fermi level are averaged over about 0.1 eV, so beside a steep edge they take in its tail.", "The rest of the states lies in shells that aren't named, such as most elements' outer s, or in no orbital, as between the atoms. Most metals' empty p shells aren't projected on, so their neighbours' counts and shares take in part of that weight.", "These states are calculated without spin–orbit coupling, which would split Ir 5d.", "The remaining notes are on the crystal's structure and ground state.", "r²SCAN can give a metal moments that are too large, or that the real one lacks, and can choose the wrong order."], "structure": {"cell": {"a": 4.384, "c": 5.315}, "sites": [["Ti", "1a", 0, 0, 0], ["Ti", "2d", "1/3", "2/3", 0.3365], ["V", "1b", 0, 0, 0.5], ["Ir", "2d", "1/3", "2/3", 0.8302]], "relaxed_in": "r²SCAN", "starting_structure": "a guess, made by putting other elements into another crystal's structure, and relaxing or resizing it with learned potentials"}, "values": {"filled_shells": {"Ti 3d": {"electrons_per_atom": 2.9, "centre_eV": -2.43, "lower_mark_eV": -4.9, "upper_mark_eV": -0.4}, "V 3d": {"electrons_per_atom": 4.0, "centre_eV": -1.41, "lower_mark_eV": -3.8, "upper_mark_eV": -0.3}, "Ir 5d": {"electrons_per_atom": 7.9, "centre_eV": -3.83, "lower_mark_eV": -5.1, "upper_mark_eV": -2.5}}, "states_at_the_fermi_level_per_eV_per_atom": 0.61, "mean_states_per_eV_per_atom_in_ranges_from_the_fermi_level": {"−1.5 to 0 eV": 0.89, "−0.3 to 0 eV": 0.69, "0 to 0.3 eV": 0.47, "0 to 1.5 eV": 1.19}, "shares_at_the_fermi_level_percent": {"Ti 3d": 49, "V 3d": 32, "Ir 5d": 7, "the rest": 12}, "states_at_the_fermi_level_per_eV_per_atom_of_its_element": {"Ti 3d": 0.6, "V 3d": 1.18, "Ir 5d": 0.13}}, "ground_state": {"method": "r²SCAN", "program": "our DFT code", "energy_above_hull_meV_per_atom": 0, "magnetic_order": "ferromagnetic"}, "notes_on_the_results": {"notes": ["Within 1.5 eV of the Fermi level the density of states, per eV and atom and averaged over about 0.1 eV, is highest (2.27) at +1.35 eV. Within 1.5 eV of the Fermi level it is lowest (0.38) at +0.45 eV."]}, "run_times": {"this_property": ["Our DFT code, r²SCAN single point with density of states (6 atoms, 567 k-points, 3,757-point k-mesh for the density of states, spin-polarised): 44 s on 16 vCPUs (AMD EPYC)."]}}